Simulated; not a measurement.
{"series": "Sb clusters on bare AlN(10-10)", "what_changes": "the number of atoms", "about": "These values are gathered from the members' own records, and the series may have further members that aren't given here. A pair of members is compared in the methods that have both. The methods disagree on it if two put it in opposite orders, each by more than any stated margin, and it's otherwise too close to tell if one is within that margin. Signs are counted likewise. A percentage is null where the mean size is within the margin. Agreement between methods doesn't show that they're right.", "quantities": [{"quantity": "binding of the last atom, against a lone adatom, in eV", "methods_and_checks": ["Slab DFT in our DFT code, on the lowest flat and heaped clusters that a search with learned potentials and DFT found. Each semilocal method relaxed those, and any hybrid's or VASP's values are single points. A positive binding is a gain. One that breaks or much stretches a bond of the slab counts as reacted, and is used only where no other was found, or where most clusters react. A cluster is heaped if an atom sits on top of others, or stands over 1.2 Å above one and clearly further from the slab, so an upright one counts. Any other is called flat, and can be tilted, puckered or even three-dimensional. Either may be a saddle. This method missed our own marks against measurements. In r²SCAN+rVV10, dimers' binding on metals had a median error of 47% (0.09 eV; always guessing the measured median gives 34%), too strong in 6 of 14, with the right sign in 10 of 11 changes over 0.1 eV. Lone atoms' binding, nearly all on metals, had a median error of 26% (0.53 eV; always guessing the measured median gives 15%), too strong in 21 of 26, with the right sign in 48 of 62 changes over 0.1 eV. Whether the flat cluster of six is the lower gave the observed wetting in 50 of 59 pairs, and wrongly said 'wets' in 9 and 'does not wet' in 0, while guessing that metals alone are wetted gets 50. No nitride, silica or passivated face was among these. The search can miss a form's lowest cluster, and the slab, its mesh or a sheet's cell can be too small. A search of twice the effort from another seed, on 25 random pairs whose surface mostly stays intact, ended over 0.1 eV lower for 8 of 129 structures and as much higher for 1 (by at most 1.2 eV, or 11% of that one's binding against free atoms). It found 6 forms that the first hadn't, and missed 3. With a denser mesh (and a metal one layer thicker) or a wider sheet, the binding per atom of 12 clusters of four against free atoms moved by at most 0.09 eV (2%). Heaped less flat moved by at most 0.11 eV (10% of its mean size), but for one case whose new search missed the lowest heap, by 2.0 eV."], "members": [{"member": "2 atoms", "r²SCAN+rVV10": 1.43, "PBEsol": 1.69, "rev-vdW-DF2": 1.54, "HSE06+D3(BJ)": 1.54}, {"member": "3 atoms", "r²SCAN+rVV10": 0.68, "PBEsol": 0.77, "rev-vdW-DF2": 0.64}, {"member": "4 atoms", "r²SCAN+rVV10": 1.4, "PBEsol": 1.61, "rev-vdW-DF2": 1.55}], "agreement": {"margin": 0.05, "all methods": {"on_each_member's_sign": {"agree": 3, "disagree": 0}, "on_each_pair's_order": {"agree": 2, "disagree": 0, "too_close_to_tell": 1}}, "PBEsol against r²SCAN+rVV10": {"on_each_member's_sign": {"agree": 3, "disagree": 0}, "on_each_pair's_order": {"agree": 2, "disagree": 0, "too_close_to_tell": 1}, "mean_difference": 0.187, "mean_absolute_difference_as_percent_of_the_mean_size": 16.0, "mean_absolute_difference_in_changes_between_members_as_percent_of_their_mean_size": 22.7}, "rev-vdW-DF2 against r²SCAN+rVV10": {"on_each_member's_sign": {"agree": 3, "disagree": 0}, "on_each_pair's_order": {"agree": 2, "disagree": 0, "too_close_to_tell": 1}, "mean_difference": 0.0733, "mean_absolute_difference_as_percent_of_the_mean_size": 8.5, "mean_absolute_difference_in_changes_between_members_as_percent_of_their_mean_size": 25.3}}}, {"quantity": "heaped less flat, for the whole cluster (positive if flat is lower), in eV", "methods_and_checks": ["Slab DFT in our DFT code, on the lowest flat and heaped clusters that a search with learned potentials and DFT found. Each semilocal method relaxed those, and any hybrid's or VASP's values are single points. A positive binding is a gain. One that breaks or much stretches a bond of the slab counts as reacted, and is used only where no other was found, or where most clusters react. A cluster is heaped if an atom sits on top of others, or stands over 1.2 Å above one and clearly further from the slab, so an upright one counts. Any other is called flat, and can be tilted, puckered or even three-dimensional. Either may be a saddle. This method missed our own marks against measurements. In r²SCAN+rVV10, dimers' binding on metals had a median error of 47% (0.09 eV; always guessing the measured median gives 34%), too strong in 6 of 14, with the right sign in 10 of 11 changes over 0.1 eV. Lone atoms' binding, nearly all on metals, had a median error of 26% (0.53 eV; always guessing the measured median gives 15%), too strong in 21 of 26, with the right sign in 48 of 62 changes over 0.1 eV. Whether the flat cluster of six is the lower gave the observed wetting in 50 of 59 pairs, and wrongly said 'wets' in 9 and 'does not wet' in 0, while guessing that metals alone are wetted gets 50. No nitride, silica or passivated face was among these. The search can miss a form's lowest cluster, and the slab, its mesh or a sheet's cell can be too small. A search of twice the effort from another seed, on 25 random pairs whose surface mostly stays intact, ended over 0.1 eV lower for 8 of 129 structures and as much higher for 1 (by at most 1.2 eV, or 11% of that one's binding against free atoms). It found 6 forms that the first hadn't, and missed 3. With a denser mesh (and a metal one layer thicker) or a wider sheet, the binding per atom of 12 clusters of four against free atoms moved by at most 0.09 eV (2%). Heaped less flat moved by at most 0.11 eV (10% of its mean size), but for one case whose new search missed the lowest heap, by 2.0 eV."], "members": [{"member": "3 atoms", "r²SCAN+rVV10": 1.33, "PBEsol": 1.43, "rev-vdW-DF2": 1.32}, {"member": "4 atoms", "r²SCAN+rVV10": 1.26, "PBEsol": 1.31, "rev-vdW-DF2": 1.34, "HSE06+D3(BJ)": 1.72}], "agreement": {"margin": 0.05, "all methods": {"on_each_member's_sign": {"agree": 2, "disagree": 0}, "on_each_pair's_order": {"agree": 0, "disagree": 0, "too_close_to_tell": 1}}, "PBEsol against r²SCAN+rVV10": {"on_each_member's_sign": {"agree": 2, "disagree": 0}, "on_each_pair's_order": {"agree": 1, "disagree": 0}, "mean_difference": 0.075, "mean_absolute_difference_as_percent_of_the_mean_size": 5.8, "mean_absolute_difference_in_changes_between_members_as_percent_of_their_mean_size": 71.4}, "rev-vdW-DF2 against r²SCAN+rVV10": {"on_each_member's_sign": {"agree": 2, "disagree": 0}, "on_each_pair's_order": {"agree": 0, "disagree": 0, "too_close_to_tell": 1}, "mean_difference": 0.035, "mean_absolute_difference_as_percent_of_the_mean_size": 3.5, "mean_absolute_difference_in_changes_between_members_as_percent_of_their_mean_size": 128.6}}}]}